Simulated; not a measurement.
{"formula": "Ti2Ni12P7", "space_group": "P-6", "property": "Bader charges", "method": {"name": "r²SCAN, with Bader's analysis of the density", "program": "our DFT code", "known_error": "In our tests on over 100 crystals, our DFT code's and VASP's mean charges of an element differed by 0.01 e in the median, and by about 0.3 e at most, in perchlorates, where our DFT code's match a calculation with all the electrons."}, "notes": ["Sites are numbered by element in the order of the structure's list, and are given only where an element's atoms differ by 0.05 e or more.", "A Bader charge is not an oxidation state: in a salt it's usually smaller, and in an alloy it also counts how the atoms share the space.", "Our own script averages the atoms' charges, and gives any maximum of the density on a bond between two like atoms of a non-metal or metalloid to those atoms.", "Electrons between the atoms, as in an electride, count as an atom's unless the density has a maximum there."], "values": {"mean_charges_e": {"Ti": 1.5, "Ni": 0.12, "P": -0.64}, "charges_of_unlike_sites_e": {"Ni1": 0.04, "Ni2": 0.09, "Ni3": 0.03, "Ni4": 0.32, "P1": -0.4, "P2": -0.66, "P3": -0.69}, "mean_basin_volumes_Å3": {"Ti": 10.1, "Ni": 10.1, "P": 13.9}}, "structure": {"cell": {"a": 8.909, "c": 3.475}, "sites": [["Ti", "1a", 0, 0, 0], ["Ti", "1d", "1/3", "2/3", 0.5], ["Ni", "3j", 0.0992, 0.3952, 0], ["Ni", "3j", 0.3897, 0.2176, 0], ["Ni", "3k", 0.0557, 0.7709, 0.5], ["Ni", "3k", 0.535, 0.1129, 0.5], ["P", "1e", "2/3", "1/3", 0], ["P", "3j", 0.0869, 0.6287, 0], ["P", "3k", 0.2492, 0.0434, 0.5]], "relaxed_in": "r²SCAN", "starting_structure": "a guess, made by putting other elements into another crystal's structure, and relaxing or resizing it with learned potentials"}, "ground_state": {"method": "r²SCAN", "program": "our DFT code", "energy_above_hull_meV_per_atom": 0, "magnetic_order": "none"}, "run_times": {"this_property": ["Our DFT code, r²SCAN single point with Bader charges (21 atoms, 504 k-points): 1.9 min on 16 vCPUs (Intel Xeon)."]}}